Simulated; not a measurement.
{"subject": "Diffusion of B along the coincidence interface of Cu(111) with N-terminated TiN(111)", "series": ["Solutes and the host's own atoms diffusing along the coincidence interface of Cu(111) with N-terminated TiN(111), in which the moving element changes", "Diffusion of B along interfaces of Cu (fcc), in which the liner or cap changes"], "method": "Plane-wave PAW r²SCAN, at a cutoff of 510 eV, with no spin–orbit coupling, zero-point energy, tunnelling or entropy. The periodic cell has 147 sites and one defect, 8.8 Å from its images. Its size is fixed, as are the atoms at its second interface, 14.0 Å away through the Cu and 8.9 Å on the other side. The perfect crystal's cell has 108 sites, and meshes that are about as dense. A learned potential proposed the defect's forms and the hops between them, some of several atoms at once, from 4.5 Å into the Cu, where heights are negative, to 1.0 Å beyond the interface. The guest wasn't tried on the sites of the TiN or inside that, where it may lie lower. An optimiser of ours then relaxed on r²SCAN's forces the forms that might be lowest, and the forms and saddles of the lowest routes, aiming at 0.03 eV/Å, on 6 k-points and with a Gaussian smearing of 0.25 eV. Those runs had no spin. Hops in which atoms pass from site to site in a ring round the cell were left out. Each relaxed hop was traced from end to end, in steps that move no atom by more than about 1 Å, so a short one may have no points but its ends and its top. No frequencies were calculated. Each energy is a single point on 36 k-points, with a search for lower electronic states, extrapolated from a smearing of 0.15 eV. There the program solves a few k-points and interpolates to the rest, and the search's trials take a coarser mesh. The other methods are such single points on r²SCAN's deciding structures, on 36 k-points, scaled to their own volume of Cu: PBEsol (480 eV, lengths × 0.9964) and RPBE (480 eV, lengths × 1.0269). Lengths, charges and moments are r²SCAN's. A route is a chain of hops that carries B on without end, at least partly along the named direction, and its migration barrier is its highest point over that defect's lowest form. Each activation energy counts from the lowest state in its own cell, so where the interface binds the mover it can have a higher one than the crystal and still carry more. An activation energy adds the cost of forming that defect from the lowest state of B in the same cell, with the host's atoms taken from or given to the perfect crystal. B was made to travel only as an interstitial.", "known_errors": "In random cases without a gap, a second search, twice as hard and on another potential, changed the easiest direction's value by 0.03 eV on average (2% of the mean value), and by over 0.1 eV in 4 of 32, and the other direction's by 0.02 eV on average (1% of the mean value), and by over 0.1 eV in 3 of 32. In tests, mostly of metals' grain boundaries, a new search in a cell of about twice the area changed the easiest direction's value by 0.15 eV on average (8% of the mean value), and by over 0.1 eV in 7 of 12, and the other direction's by 0.13 eV on average (6% of the mean value), and by over 0.1 eV in 3 of 11. One ordered boundary or interface at 0 K isn't a real one, which is more disordered and has many routes.", "lab_check": "This sort missed its lab check, of activation energies along wires' interfaces. Differences between liners or caps were off by 0.39 eV, or 128% of their measured size. Real liners and caps are often amorphous, and ours are crystals.", "clean_interface": {"method": "r²SCAN", "surface_cells_of_wire_and_partner": [4, 3], "angle_between_their_shortest_lattice_vectors_deg": 30.0, "wire_strain_percent": 0, "partner_principal_strains_percent": [-2.4, -2.4], "wire_thickness_A": 14.0, "partner_thickness_A": 8.9, "wire_atoms_in_a_full_layer": 12, "wire_atoms_added_at_the_interface": 0, "wires_outer_layers": [{"atoms": 12, "spacing_from_the_partners_first_layer_A": 1.69}], "pairs_across_the_interface": {"Cu-N": {"shortest_A": 1.9, "within_2.44_A": {"pairs_per_nm2": 31.6, "mean_A": 2.13}}, "Cu-Ti": {"shortest_A": 2.81, "within_3.5_A": {"pairs_per_nm2": 27.1, "mean_A": 3.06}}}, "work_of_separation_J_m2": 2.07, "work_of_parting_one_layer_within_the_wire_J_m2": 3.47, "found_by": "learned potentials' searches over translations and the number of the wire's atoms, with the lowest forms relaxed in r²SCAN. The orientation and termination were chosen, and the interface was kept sharp."}, "in_the_perfect_crystal": [{"defect": "B on a site", "searched": {"PET-MAD": {"starts": 5, "forms": 2}, "r²SCAN": {"forms": 2}}, "forms": [{"form": "A", "B": {"neighbours_A": {"Cu": [2.41, 2.41, 2.43, 2.44, 2.44, 2.46, 2.47, 2.49, 2.49, 2.5, 2.52, 2.53]}, "next_atom_beyond_those_A": 3.53, "Voronoi_volume_A3": 10.6, "from_the_nearest_Cu_site_A": 0.07, "Bader_charge_e": -0.37}, "over_the_lowest_form_eV": {"r²SCAN": 0.0}}], "lowest_form_over_the_lowest_state_of_B_here_eV": {"r²SCAN": 0.14, "PBEsol": 0.09, "RPBE": 0.42}}, {"defect": "B as an interstitial", "searched": {"PET-MAD": {"starts": 19, "forms": 1, "paths": 3}, "r²SCAN": {"forms": 1, "paths": 1}}, "forms": [{"form": "A", "B": {"neighbours_A": {"Cu": [1.94, 1.94, 1.94, 1.94, 1.94, 1.94]}, "next_atom_beyond_those_A": 3.11, "Voronoi_volume_A3": 7.3, "Bader_charge_e": -0.24}, "over_the_lowest_form_eV": {"r²SCAN": 0.0}}], "lowest_form_over_the_lowest_state_of_B_here_eV": {"r²SCAN": 0.0, "PBEsol": 0.0, "RPBE": 0.0}, "main_hops": [{"hop": 1, "between_forms": ["A", "A"], "atoms_that_move_A": [["B", 2.53]], "B_at_the_top": {"neighbours_A": {"Cu": [1.82, 1.82, 2.11, 2.11, 2.12, 2.12]}, "next_atom_beyond_those_A": 2.83, "Voronoi_volume_A3": 8.0, "Bader_charge_e": -0.16}, "top_over_its_two_ends_eV": {"r²SCAN": [0.96, 0.96]}, "top_over_the_lowest_form_eV": {"r²SCAN": 0.96}}], "lowest_route_in_any_direction": {"hops_in_a_repeat": 1, "repeat_A": 2.53, "highest_hop": 1, "migration_barrier_eV": {"r²SCAN": 0.96, "PBEsol": 0.98, "RPBE": 0.88}}}], "at_the_interface": [{"defect": "B on a site", "searched": {"PET-MAD": {"starts": 20, "forms": 4}, "r²SCAN": {"forms": 2}}, "forms": [{"form": "A", "B": {"height_A": 0.43, "neighbours_A": {"N": [1.5, 1.5, 1.53]}, "next_atom_beyond_those_A": 2.3, "Voronoi_volume_A3": 7.8, "from_the_nearest_Cu_site_A": 1.5, "Bader_charge_e": 2.05}, "over_the_lowest_form_eV": {"r²SCAN": 0.0}}], "lowest_form_over_the_lowest_state_of_B_here_eV": {"r²SCAN": 0.0, "PBEsol": 0.0, "RPBE": 0.0}}, {"defect": "B as an interstitial", "searched": {"PET-MAD": {"starts": 81, "forms": 16, "paths": 77}, "r²SCAN": {"forms": 4, "paths": 11, "further_tops_looked_at": 1}}, "forms": [{"form": "A", "B": {"height_A": 0.51, "neighbours_A": {"N": [1.51, 1.53, 1.53]}, "next_atom_beyond_those_A": 2.08, "Voronoi_volume_A3": 6.1, "Bader_charge_e": 1.87}, "over_the_lowest_form_eV": {"r²SCAN": 0.0}}, {"form": "B", "B": {"height_A": 0.33, "neighbours_A": {"N": [1.55, 1.56, 1.59]}, "next_atom_beyond_those_A": 2.01, "Voronoi_volume_A3": 5.8, "Bader_charge_e": 1.62}, "over_the_lowest_form_eV": {"r²SCAN": 0.58}}, {"form": "C", "B": {"height_A": 0.34, "neighbours_A": {"N": [1.56, 1.56, 1.57]}, "next_atom_beyond_those_A": 2.01, "Voronoi_volume_A3": 5.8, "Bader_charge_e": 1.64}, "over_the_lowest_form_eV": {"r²SCAN": 0.6}}], "lowest_form_over_the_lowest_state_of_B_here_eV": {"r²SCAN": 0.3, "PBEsol": 0.27, "RPBE": 0.06}, "main_hops": [{"hop": 1, "between_forms": ["C", "B"], "atoms_that_move_A": [["Cu", 0.46]], "Cu_at_the_top": {"height_A": -1.29, "neighbours_A": {"B": [2.01], "Cu": [2.33, 2.34, 2.4, 2.46, 2.51, 2.54, 2.55, 2.58, 2.65], "N": [2.47, 2.57]}, "next_atom_beyond_those_A": 3.1, "Voronoi_volume_A3": 10.6, "Bader_charge_e": 0.11}, "top": "Its higher end, as no barrier was found between the two.", "top_over_its_two_ends_eV": {"r²SCAN": [0.0, 0.02]}, "top_over_the_lowest_form_eV": {"r²SCAN": 0.6}}, {"hop": 2, "between_forms": ["A", "C"], "atoms_that_move_A": [["B", 1.67]], "B_at_the_top": {"height_A": 0.25, "neighbours_A": {"N": [1.48, 1.49]}, "next_atom_beyond_those_A": 2.01, "Voronoi_volume_A3": 6.2, "Bader_charge_e": 1.45}, "top_over_its_two_ends_eV": {"r²SCAN": [0.75, 0.15]}, "top_over_the_lowest_form_eV": {"r²SCAN": 0.75}}, {"hop": 3, "between_forms": ["A", "C"], "atoms_that_move_A": [["B", 1.63]], "B_at_the_top": {"height_A": 0.26, "neighbours_A": {"N": [1.48, 1.48]}, "next_atom_beyond_those_A": 2.01, "Voronoi_volume_A3": 6.2, "Bader_charge_e": 1.46}, "top_over_its_two_ends_eV": {"r²SCAN": [0.79, 0.2]}, "top_over_the_lowest_form_eV": {"r²SCAN": 0.79}}, {"hop": 4, "between_forms": ["A", "B"], "atoms_that_move_A": [["B", 1.8]], "B_at_the_top": {"height_A": 0.26, "neighbours_A": {"N": [1.44, 1.44]}, "next_atom_beyond_those_A": 1.87, "Voronoi_volume_A3": 7.4, "Bader_charge_e": 1.71}, "top_over_its_two_ends_eV": {"r²SCAN": [1.0, 0.41]}, "top_over_the_lowest_form_eV": {"r²SCAN": 1.0}}], "lowest_route_along_[-101]": {"hops_in_a_repeat": 5, "repeat_A": {"[-101]": 2.53, "[1-21]": 4.38}, "highest_hop": 4, "migration_barrier_eV": {"r²SCAN": 1.0, "PBEsol": 1.16, "RPBE": 0.82}}, "lowest_route_along_[1-21]": {"hops_in_a_repeat": 5, "repeat_A": {"[-101]": 2.53, "[1-21]": 4.38}, "highest_hop": 4, "migration_barrier_eV": {"r²SCAN": 1.0, "PBEsol": 1.16, "RPBE": 0.82}}}], "result": {"in the perfect crystal": {"carried_in_r²SCAN_by": "B as an interstitial", "activation_energy_eV": {"r²SCAN": 0.96, "PBEsol": 0.98, "RPBE": 0.88}}, "along [-101]": {"carried_in_r²SCAN_by": "B as an interstitial", "activation_energy_eV": {"r²SCAN": 1.3, "PBEsol": 1.43, "RPBE": 0.88}}, "along [1-21]": {"carried_in_r²SCAN_by": "B as an interstitial", "activation_energy_eV": {"r²SCAN": 1.3, "PBEsol": 1.43, "RPBE": 0.88}}, "segregation_energy_eV_negative_if_bound": {"r²SCAN": -1.48, "PBEsol": -1.76, "RPBE": -1.47}, "easiest_top_over_the_lowest_state_in_the_perfect_crystal_eV": {"r²SCAN": -0.18, "PBEsol": -0.34, "RPBE": -0.59}, "easiest_direction_less_the_perfect_crystal_eV": {"r²SCAN": 0.34, "PBEsol": 0.45, "RPBE": 0.0}, "agreement": "In r²SCAN and PBEsol the activation energy is higher along the interface. In RPBE the difference is within 0.05 eV of zero. They span 0.45 eV, or 100% of the largest.", "with_the_segregation_energy_counted": {"about": "That difference plus the segregation energy is the change in the activation energy of the flux of B, while it's dilute and in equilibrium with the perfect crystal. A strongly bound one soon fills its sites, and then gains less.", "easiest_direction_less_the_perfect_crystal_eV": {"r²SCAN": -1.14, "PBEsol": -1.31, "RPBE": -1.47}, "agreement": "The methods agree on the sign. In r²SCAN, PBEsol and RPBE that flux has a lower activation energy along the interface. They span 0.33 eV, or 22% of the largest."}, "log10_rates": {"about": "The common logarithm of (kT/h) exp(−E/kT), per second, with that activation energy as E. The prefactor is assumed, and entropies and correlation are left out, so it may be off by a few powers of ten.", "at_100_C": {"easiest direction": {"r²SCAN": -4.7, "PBEsol": -6.4, "RPBE": 1.0, "spread": 7.4}, "perfect crystal": {"r²SCAN": -0.1, "PBEsol": -0.3, "RPBE": 1.0, "spread": 1.3}}, "at_400_C": {"easiest direction": {"r²SCAN": 3.4, "PBEsol": 2.4, "RPBE": 6.6, "spread": 4.2}, "perfect crystal": {"r²SCAN": 6.0, "PBEsol": 5.8, "RPBE": 6.6, "spread": 0.8}}}}, "structures": {"of": "B as an interstitial, at the interface, relaxed in r²SCAN", "cell_A": [[7.5849, 4.3791, 0.0], [-7.5849, 4.3791, 0.0], [0.0, 0.0, 22.9093]], "interface_at_z_A": 11.45, "symbols": "Cu Cu Cu Cu Ti Ti Ti N N N Cu Cu Cu Cu Ti Ti Ti N N N Cu Cu Cu Cu Ti Ti Ti N N N Cu Cu Cu Cu Cu Cu Cu Cu Cu Cu Cu Cu Cu Cu Cu Cu Cu Cu Cu Cu Cu Cu Cu Cu N N N Ti Ti Ti N N N Ti Ti Ti N N N Cu Cu Cu Cu Cu Cu Cu Cu Cu Cu Cu Cu Cu Cu Cu Cu Cu Cu Cu Cu Cu Cu Cu Cu N N N Ti Ti Ti N N N Ti Ti Ti N N N Cu Cu Cu Cu Cu Cu Cu Cu Cu Cu Cu Cu Cu Cu Cu Cu Cu Cu Cu Cu Cu Cu Cu Cu N N N Ti Ti Ti N N N Ti Ti Ti N N N B", "lowest_form_A": [[-0.0, 2.92, 21.28], [1.27, 0.71, 21.13], [3.8, 0.76, 21.13], [2.5, 2.93, 21.13], [1.69, 2.92, 18.44], [1.68, 0.01, 18.44], [4.21, 1.46, 18.44], [-0.0, 2.92, 19.38], [5.05, 0.01, 19.52], [2.52, 1.47, 19.52], [-2.53, 7.3, 21.28], [-1.26, 5.09, 21.13], [1.27, 5.14, 21.13], [-0.03, 7.31, 21.13], [-0.84, 7.3, 18.44], [-0.85, 4.39, 18.44], [1.68, 5.84, 18.44], [-2.53, 7.3, 19.38], [2.52, 4.38, 19.52], [-0.0, 5.84, 19.52], [2.52, 7.3, 21.28], [3.8, 5.09, 21.13], [6.33, 5.14, 21.13], [5.03, 7.31, 21.13], [4.22, 7.3, 18.44], [4.21, 4.39, 18.44], [6.73, 5.84, 18.44], [2.52, 7.3, 19.38], [7.58, 4.38, 19.52], [5.05, 5.84, 19.52], [1.31, 2.17, 0.29], [2.57, 0.01, 0.3], [5.09, -0.0, 0.26], [3.82, 2.18, 0.3], [2.61, 1.44, 2.34], [1.35, 3.64, 2.33], [-1.19, 3.64, 2.34], [0.08, 1.44, 2.33], [1.38, 0.7, 4.38], [0.12, 2.9, 4.37], [2.65, 2.9, 4.37], [3.91, 0.71, 4.38], [2.68, -0.06, 6.42], [1.43, 2.15, 6.4], [3.96, 2.17, 6.41], [5.2, -0.02, 6.44], [1.45, 3.62, 8.38], [2.74, 1.36, 8.41], [0.21, 1.4, 8.46], [-1.11, 3.66, 8.48], [2.81, 2.85, 10.25], [4.06, 0.64, 10.54], [1.55, 0.7, 10.52], [0.19, 2.89, 10.35], [0.16, 2.93, 12.32], [5.03, -0.0, 12.24], [2.39, 1.64, 12.26], [3.33, 0.03, 13.31], [0.78, 1.39, 13.51], [3.42, 2.93, 13.52], [1.68, -0.0, 14.68], [4.19, 1.45, 14.67], [1.66, 2.93, 14.73], [2.5, 1.47, 15.93], [-0.02, 2.93, 15.92], [5.05, 0.02, 15.86], [0.83, 1.46, 17.13], [3.36, 2.93, 17.13], [3.36, 0.0, 17.12], [-1.22, 6.55, 0.3], [0.04, 4.39, 0.3], [2.56, 4.37, 0.25], [1.29, 6.56, 0.3], [0.08, 5.82, 2.35], [-1.18, 8.02, 2.33], [-3.71, 8.02, 2.33], [-2.45, 5.82, 2.34], [-1.16, 5.09, 4.39], [-2.4, 7.28, 4.38], [0.12, 7.27, 4.4], [1.38, 5.09, 4.38], [0.14, 4.36, 6.42], [-1.1, 6.54, 6.46], [1.42, 6.52, 6.45], [2.7, 4.35, 6.4], [-1.04, 7.98, 8.52], [0.2, 5.8, 8.55], [-2.34, 5.82, 8.51], [-3.54, 8.04, 8.41], [0.25, 7.23, 10.63], [1.55, 5.02, 10.5], [-1.02, 5.11, 10.62], [-2.33, 7.27, 10.49], [-2.59, 7.31, 12.38], [2.39, 4.23, 12.27], [-0.02, 5.85, 12.29], [0.77, 4.48, 13.52], [-1.72, 5.85, 13.3], [0.8, 7.31, 13.36], [-0.89, 4.39, 14.66], [1.68, 5.86, 14.68], [-0.87, 7.31, 14.67], [-0.02, 5.84, 15.9], [-2.54, 7.31, 15.9], [2.5, 4.39, 15.93], [-1.7, 5.84, 17.13], [0.83, 7.31, 17.12], [0.83, 4.39, 17.13], [3.84, 6.55, 0.3], [5.1, 4.39, 0.3], [7.62, 4.38, 0.26], [6.34, 6.56, 0.3], [5.14, 5.83, 2.35], [3.87, 8.01, 2.34], [1.34, 8.01, 2.34], [2.61, 5.82, 2.33], [3.92, 5.09, 4.38], [2.65, 7.26, 4.38], [5.18, 7.28, 4.39], [6.45, 5.09, 4.38], [5.25, 4.37, 6.42], [3.97, 6.53, 6.44], [6.49, 6.55, 6.44], [7.75, 4.34, 6.43], [3.99, 7.97, 8.5], [5.3, 5.82, 8.54], [2.75, 5.79, 8.48], [1.45, 7.97, 8.51], [5.3, 7.24, 10.6], [6.61, 5.02, 10.59], [4.08, 5.1, 10.56], [2.73, 7.24, 10.48], [2.49, 7.31, 12.37], [7.56, 4.39, 12.29], [5.03, 5.86, 12.24], [5.87, 4.39, 13.29], [3.33, 5.84, 13.31], [5.89, 7.31, 13.33], [4.19, 4.41, 14.67], [6.7, 5.85, 14.66], [4.2, 7.31, 14.6], [5.05, 5.83, 15.86], [2.5, 7.31, 15.86], [7.56, 4.39, 15.9], [3.36, 5.85, 17.12], [5.88, 7.31, 17.11], [5.88, 4.39, 17.13], [1.63, 2.94, 11.96]], "top_of_the_easiest_route_A": [[-0.0, 2.92, 21.28], [1.27, 0.71, 21.13], [3.8, 0.76, 21.13], [2.5, 2.93, 21.13], [1.69, 2.92, 18.44], [1.68, 0.01, 18.44], [4.21, 1.46, 18.44], [-0.0, 2.92, 19.38], [5.05, 0.01, 19.52], [2.52, 1.47, 19.52], [-2.53, 7.3, 21.28], [-1.26, 5.09, 21.13], [1.27, 5.14, 21.13], [-0.03, 7.31, 21.13], [-0.84, 7.3, 18.44], [-0.85, 4.39, 18.44], [1.68, 5.84, 18.44], [-2.53, 7.3, 19.38], [2.52, 4.38, 19.52], [-0.0, 5.84, 19.52], [2.52, 7.3, 21.28], [3.8, 5.09, 21.13], [6.33, 5.14, 21.13], [5.03, 7.31, 21.13], [4.22, 7.3, 18.44], [4.21, 4.39, 18.44], [6.73, 5.84, 18.44], [2.52, 7.3, 19.38], [7.58, 4.38, 19.52], [5.05, 5.84, 19.52], [1.23, 2.19, 0.29], [2.49, 0.02, 0.3], [5.01, 0.01, 0.25], [3.73, 2.2, 0.28], [2.44, 1.47, 2.33], [1.18, 3.67, 2.31], [-1.36, 3.67, 2.32], [-0.08, 1.47, 2.32], [1.14, 0.74, 4.36], [-0.14, 2.95, 4.35], [2.4, 2.94, 4.34], [3.66, 0.74, 4.36], [2.37, -0.06, 6.36], [1.09, 2.21, 6.36], [3.62, 2.2, 6.37], [4.86, 0.02, 6.44], [0.9, 3.76, 8.26], [2.3, 1.32, 8.28], [-0.19, 1.5, 8.48], [-1.52, 3.7, 8.52], [2.28, 2.96, 9.85], [3.46, 0.8, 10.5], [0.98, 0.73, 10.51], [-0.16, 2.96, 10.46], [0.03, 2.92, 12.38], [5.05, 0.02, 12.26], [2.56, 1.61, 12.31], [3.38, 0.02, 13.35], [0.81, 1.46, 13.42], [3.48, 2.92, 13.66], [1.7, 0.01, 14.66], [4.25, 1.43, 14.71], [1.69, 2.92, 14.72], [2.53, 1.46, 15.94], [0.02, 2.92, 15.91], [5.07, 0.01, 15.88], [0.84, 1.46, 17.13], [3.38, 2.92, 17.13], [3.38, -0.0, 17.12], [-1.3, 6.57, 0.3], [-0.04, 4.4, 0.29], [2.48, 4.39, 0.24], [1.2, 6.58, 0.29], [-0.09, 5.86, 2.34], [-1.34, 8.05, 2.33], [-3.88, 8.05, 2.31], [-2.63, 5.85, 2.31], [-1.43, 5.15, 4.35], [-2.65, 7.32, 4.36], [-0.13, 7.31, 4.4], [1.13, 5.12, 4.36], [-0.25, 4.45, 6.34], [-1.45, 6.62, 6.45], [1.08, 6.55, 6.45], [2.36, 4.39, 6.37], [-1.41, 8.09, 8.54], [-0.28, 5.89, 8.54], [-2.78, 5.87, 8.49], [-3.85, 8.12, 8.29], [-0.22, 7.31, 10.67], [0.97, 5.14, 10.52], [-1.57, 5.14, 10.59], [-2.77, 7.34, 10.48], [-2.54, 7.3, 12.41], [2.56, 4.23, 12.3], [0.03, 5.82, 12.26], [0.81, 4.39, 13.41], [-1.66, 5.85, 13.31], [0.85, 7.3, 13.31], [-0.84, 4.38, 14.66], [1.7, 5.84, 14.66], [-0.82, 7.3, 14.66], [0.02, 5.85, 15.88], [-2.5, 7.3, 15.92], [2.53, 4.39, 15.94], [-1.68, 5.83, 17.13], [0.84, 7.3, 17.12], [0.84, 4.39, 17.13], [3.75, 6.57, 0.3], [5.02, 4.4, 0.3], [7.54, 4.39, 0.25], [6.26, 6.58, 0.29], [4.97, 5.85, 2.35], [3.71, 8.04, 2.33], [1.17, 8.04, 2.33], [2.44, 5.84, 2.32], [3.67, 5.12, 4.37], [2.4, 7.28, 4.36], [4.93, 7.32, 4.39], [6.22, 5.14, 4.37], [4.96, 4.44, 6.38], [3.64, 6.56, 6.45], [6.16, 6.62, 6.45], [7.45, 4.4, 6.44], [3.6, 8.01, 8.52], [4.88, 5.89, 8.56], [2.32, 5.81, 8.5], [1.07, 7.99, 8.51], [4.85, 7.33, 10.66], [6.06, 5.15, 10.6], [3.52, 5.09, 10.55], [2.33, 7.3, 10.49], [2.55, 7.3, 12.38], [7.62, 4.41, 12.26], [5.04, 5.83, 12.26], [5.92, 4.38, 13.31], [3.38, 5.83, 13.36], [5.9, 7.3, 13.3], [4.25, 4.42, 14.71], [6.74, 5.85, 14.66], [4.22, 7.3, 14.64], [5.07, 5.83, 15.88], [2.52, 7.3, 15.88], [7.61, 4.38, 15.88], [3.38, 5.85, 17.12], [5.9, 7.3, 17.12], [5.91, 4.39, 17.13], [2.42, 2.92, 11.72]]}, "run_times": ["search for forms and paths on the learned potential PET-MAD, 19 runs (108 to 148 atoms): 2 to 428 s each on 8 vCPUs (AMD EPYC, Intel Xeon).", "search for forms and paths on the learned potential PET-MAD, 2 runs (147 to 148 atoms): 2 to 1,315 s each on 16 vCPUs (AMD EPYC, Intel Xeon).", "force constants on the learned potential PET-MAD, from which DFT's optimiser starts, 11 runs (147 to 148 atoms): 45 to 184 s each on 8 vCPUs (AMD EPYC, Intel Xeon).", "r²SCAN relaxations of forms, paths and saddles in the DFT code, 14 runs (147 to 148 atoms): 22 to 158 s each on one H100.", "r²SCAN single point, with a search for lower electronic states, in the DFT code, 12 runs (108 to 148 atoms): 36 to 57 s each on one H100.", "PBEsol stresses of the perfect crystal, for its lattice, in the DFT code (1 atoms): 4 s on 16 vCPUs (AMD EPYC).", "PBEsol single point, with a search for lower electronic states, in the DFT code, 8 runs (108 to 148 atoms): 25 to 35 s each on one H100.", "RPBE stresses of the perfect crystal, for its lattice, in the DFT code (1 atoms): 5 s on 16 vCPUs (AMD EPYC).", "RPBE single point, with a search for lower electronic states, in the DFT code, 8 runs (108 to 148 atoms): 26 to 43 s each on one H100.", "r²SCAN relaxations of forms, paths and saddles in the DFT code, 3 runs (108 to 109 atoms): 362 to 782 s each on 8 vCPUs (AMD EPYC 9755, Intel Xeon)."]}